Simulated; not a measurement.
{"property": "local vibrational modes of a defect", "host": "bixbyite In₂O₃", "formula": "In2O3", "defect": "an interstitial N", "symbol": "N_i", "charge": "+1", "space_group_of_the_host": "Ia-3", "series": ["Local modes of an interstitial atom in bixbyite In₂O₃", "Local modes of N_i in bixbyite In₂O₃, by charge", "Local modes of N_i(+1) across hosts"], "method": "Every value is calculated by DFT, and not measured, in the plane-wave PAW program VASP 6.6.1, and is in the meta-GGA r²SCAN unless it's under another method's name. The cell has 80 sites, on the lattice of r²SCAN in our DFT code, with one mean-value k-point, a cutoff of 500 eV and the PAW files In_d, N_GW_new and O_GW_new. Its charge has a uniform background, and its forces no correction for that. Each run began with a rough one in PBEsol, from neutral atoms, whose mismatch in charge can set off a BRMIX warning there. The form and spin that it starts from were the lowest at this charge in HSE06, in a search of many sites, shapes and spins in our DFT code, in which this charge is stable for some Fermi levels. That leaves out states whose carrier spreads into the host's bands. Such a search misses a lower form in about 4% of cases. r²SCAN relaxed that start, and moved the light atom (N#1) by ±0.02 Å along three axes. The other force constants began as the perfect supercell's in r²SCAN, with guessed springs for new bonds. Those that a local mode needs were then calculated, by further moves along it, until at least 95% of it lay along calculated moves. That analysis is by our own code. To compare methods, the screened hybrid HSE06 and the GGAs PBEsol and RPBE were each set to relax the defect in that cell, and to move it there along the highest of those modes, up to three (only the highest of a degenerate set), allowing for a small change in their shape. All keep that one lattice. Each method's own would change its values. There is no dispersion term, spin–orbit coupling, temperature or zero-point expansion of the lattice.", "lab_check": "For modes of heavier atoms, r²SCAN passed a check against 45 measured lines in semiconductors, with none in an oxide. It found no mode for one. Its harmonic values of the rest were 2.0% off on average and 9% at worst, and its changes between defects in one host were 8% off, with the right sign in 269 of the 270 that were over 3%. HSE06 was about 2% off, and PBEsol and RPBE 3 to 4% too low. Over both H and heavier atoms, 45 isotope shifts were 4.6% off. Most of the measured lines were read in abstracts, reviews and tables, and no mode in a gap of the host's bands was among them.", "known_error": "In 95 defects in oxides, nitrides and other crystals with wide gaps, a cell of about twice this size changed local modes by 0.5% on average and 2.6% at most, but for one that relaxed otherwise. A 2×2×2 k-mesh changed those of about 120 defects by 0.2% on average and 3% at most. Harder PAW files at 950 eV changed 115 defects' modes by 0.5% on average and 7% at most. Moving every atom changed three defects' by at most 0.2%. A mode near a band's edge can count as local in one cell and not in another, and one can be missed if it's weakly localised, above all in a gap, or if it lies mostly on a displaced neighbour. Under 1,000 cm⁻¹ HSE06's values, which come from its forces, are now and then rough. ", "definitions": "A local mode here lies outside the perfect crystal's phonon bands (over 1% above their top, or in a gap and 2.5% clear of them), and has at least 30% of its kinetic energy on the light atoms and their neighbours. The defect's other atoms may have modes of their own, which are given apart, and only where they were calculated and lie over 2% above the bands. The point group is that of the atoms within about 3 Å of the defect, to 0.05 Å. Modes that it makes degenerate are given as one, at their mean, since the cell's shape and its k-points can split them, and can lower the point group too. Wavenumbers are harmonic unless they're called anharmonic, and are for each element's commonest isotope. Whether a mode shows in infrared absorption or Raman scattering isn't calculated. A light atom's force constants and own wavenumbers are with every other atom held, along its three principal axes, and aren't lines of a spectrum. Its quartiles are those of the wavenumbers among which its kinetic energy along that axis is shared once all atoms move. Inside the host's bands these are rough, since they rest mostly on the perfect crystal's force constants, and are no sharp lines. A small v is a vacancy.", "notes": ["The perfect host's force constants were calculated with the PAW file In_d_GW in place of In_d.", "In the search this charge was stable over less than 0.15 eV of Fermi levels in HSE06, so it may not occur in equilibrium."], "structure_in_r²SCAN": {"shape": "One N lies 0.35 Å from a 4-fold site of O, with 1 O at 1.25 Å and 3 In at 2.24 to 2.40 Å. One O lies between the sites, with 1 N at 1.25 Å, 2 In at 2.18 to 2.35 Å and 3 O at 2.58 to 2.78 Å. Those two atoms are 1.25 Å apart.", "point_group": "C1", "atoms_Å": {"N#1": "0.000 0.000 0.000", "O#2": "0.601 -1.084 0.176", "In#3": "-0.653 1.453 1.573", "In#4": "-0.786 -1.360 -1.701", "In#5": "1.606 1.377 -1.133"}, "largest_force_left_eV/Å": 0.005}, "electrons_in_r²SCAN": {"net_spin_μB": 2, "moments_in_the_atoms'_spheres_μB": {"N#1": 0.83, "O#2": 0.54}, "least_gap_within_one_spin_at_the_k_point_eV": 2.09, "energies_of_other_net_spins_above_it_unrelaxed_eV": {"0 μB, with every electron paired (opposed spins weren't tried, and may lie lower)": 0.98, "4 μB": 2.62}}, "top_of_the_host's_phonon_bands_in_r²SCAN": "628 cm⁻¹, from the force constants of a perfect cell of 160 sites. Those lack the long-range field of the longest longitudinal optical waves, which may lie higher, or in a gap. Without that field a gap among the optical bands can also close, and a mode in it then isn't listed.", "local_modes": [{"r²SCAN_wavenumber_cm⁻¹": 1458, "degeneracy": 1, "lies": "132% above the host's phonon bands", "motion": "It mainly stretches O#2–N#1.", "shares_of_its_kinetic_energy": {"N#1": 0.53, "O#2": 0.47}, "moves_for_a_longest_of_1": {"N#1": "-0.47 0.88 -0.11", "O#2": "0.44 -0.74 0.16"}, "changes_of_bonds_with_those_moves": {"N#1–O#2": 1.88, "N#1–In#3": -0.63, "N#1–In#4": 0.28, "N#1–In#5": -0.24}, "direction_of_N#1's_move": "18° from a ⟨110⟩ direction", "isotopes_in_r²SCAN": [{"change": "¹⁵N in place of ¹⁴N at N#1", "wavenumber_cm⁻¹": 1432, "shift_cm⁻¹": -26.0}, {"change": "¹⁸O in place of ¹⁶O at O#2", "wavenumber_cm⁻¹": 1420, "shift_cm⁻¹": -38.4}], "by_method_cm⁻¹": {"r²SCAN": 1458, "HSE06": 1577, "PBEsol": 1422, "RPBE": 1402}, "methods'_range_as_%_of_their_mean": 12.0}], "light_atoms_in_r²SCAN": [{"atom": "N#1", "neighbours_Å": {"O#2": 1.251, "In#3": 2.239, "In#4": 2.316, "In#5": 2.4}, "principal_axes": [{"axis": "-0.47 0.88 -0.09", "force_constant_eV/Å²": 59.7, "own_wavenumber_cm⁻¹": 1077, "quartiles_cm⁻¹": [220, 1460, 1460]}, {"axis": "0.16 0.19 0.97", "force_constant_eV/Å²": 9.11, "own_wavenumber_cm⁻¹": 421, "quartiles_cm⁻¹": [380, 440, 460]}, {"axis": "0.87 0.44 -0.23", "force_constant_eV/Å²": 3.75, "own_wavenumber_cm⁻¹": 270, "quartiles_cm⁻¹": [240, 240, 260]}]}], "bonds_by_method_Å": {"N#1–O#2": {"r²SCAN": 1.251, "HSE06": 1.235, "PBEsol": 1.255, "RPBE": 1.262}}, "host_crystal": {"primitive_cell_Å": ["5.0785 5.0785 5.0785", "5.0785 -5.0785 -5.0785", "-5.0785 5.0785 -5.0785"], "supercell_matrices": {"80 sites": [[1, 0, 1], [0, 1, 1], [-1, -1, 0]]}}, "run_times": ["r²SCAN relaxation, force constants and local modes, in VASP, in the small cell (81 atoms): 2,731 s on 16 vCPUs (AMD EPYC).", "HSE06 relaxation and displacements, in VASP, in the small cell (81 atoms): 2,599 s on 32 vCPUs (AMD EPYC).", "PBEsol relaxation and displacements, in VASP, in the small cell (81 atoms): 921 s on 16 vCPUs (AMD EPYC).", "RPBE relaxation and displacements, in VASP, in the small cell (81 atoms): 990 s on 16 vCPUs (AMD EPYC).", "r²SCAN single point at another spin, in VASP, in the small cell, 2 runs (81 atoms): 117 to 512 s each on 16 vCPUs (AMD EPYC)."]}